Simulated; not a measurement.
{"material": "P-31m Ta₂N(0001) on P6₃/mmc Zr₂N₂S(0001)", "family": "metals on semiconductors and insulators", "design": {"substrate": "Zr2N2S", "film": "Ta2N", "fit": 1}, "method": "One abrupt interface between two stoichiometric slabs in vacuum, at 0 K, with the film strained to the substrate. Indices are on the axes of each space group's standard setting. Each crystal was relaxed beforehand in r²SCAN+rVV10 in VASP. The learned potential PET-MAD ranked its faces and endings, and with D3 chose the arrangement, and but for magnetic metals and some other magnets set the film's thinning and inner displacements and each slab's far face, which DFT holds as they are. r²SCAN+rVV10 in our DFT code (PAW, 480 eV, dipole correction) relaxed up to 6 Å on each side of the interface, and the same atoms of each slab alone, for up to three pairs of endings. The values are those of the pair with the highest work of separation less the cost of its two cuts, which is the potential's less what the bare slabs gain in DFT. Band edges are those of the unstrained bulk crystals in HSE06, plus any spin–orbit shift from r²SCAN in VASP, lined up by the atoms' potentials in each slab's middle, and followed to the interface along any field there.", "check_against_measurements": {"summary": "The barriers were compared with published measurements on 249 pairs, whatever face was measured and with a pair's two barriers related by its measured gap, and were 0.45 eV off for electrons and 0.53 for holes (root mean square), with the largest misses on wide gaps. Their differences between two substrates under one metal beat predicting none, though for electrons only narrowly without the gaps of over 5 eV, but those between two metals on one substrate didn't: they were 0.44 eV off against 0.38, though 70% of those measured at 0.2 eV or more had the right sign. The works were compared with those of 62 pairs, mostly from liquid drops on ceramics or glass and then raised by 28% (the median by which the solid metals' calculated surface energies exceed their liquids' measured surface tensions), and were 0.76 J/m² too high on average, most of all on nitrides, SiC and diamond, and their differences were worse than predicting none (1.04 against 0.54 J/m²). The dipole is unchecked. Where two metals' barriers were calculated to differ by 0.65 eV or more, the measured difference was typically a third of that, so a ranking of metals is the calculation's, and may not hold in real contacts. The 25 electron barriers that were calculated at 0.6 eV or less, with 1.5 eV or more for holes, were 0.5 eV too low on average. About a fifth of the library was added after this comparison: most of its magnets, ordered alloys and semimetals, every crystal of over 24 atoms, and those with Pr, Nd or a noble gas. Eleven electron barriers with those metals, seven of them Cr's, were then 0.77 eV off, or 0.43 without Cr on BN, which was 2.2 eV too low. Three more were stopped unfinished.", "properties": {"electron barrier": {"bar": "missed, with an error in a change of substrate of 0.63 eV, against a bar of 0.40 and 1.31 for predicting no change", "least_change_taken_as_resolved": "0.65 eV"}, "hole barrier": {"bar": "missed, with an error in a change of substrate of 0.80 eV, against a bar of 0.40 and 1.71 for predicting no change", "least_change_taken_as_resolved": "0.8 eV"}}, "failed": {"a barrier's change between two metals on one substrate": "an error of 0.44 eV, against a bar of 0.40 and 0.38 for predicting no change", "work of separation": "an error in a change of 1.04 J/m², against a bar of 0.45 and 0.54 for predicting no change"}}, "known_limit": "Against measurements of liquid metals on crystals with a gap, this method's works of separation did worse than predicting no change. They are those of ideal, clean faces, and can be many times the measured ones, above all on diamond, SiC and nitrides.", "warnings": ["Nothing tests how far the two crystals would react in time, or whether this interface could be grown. Other faces, endings or oxygen contents can give very different values."], "caution": "Some of these results are doubtful; see the notes after them.", "substrate": {"formula": "Zr2N2S", "space_group": "P6_3/mmc", "lattice_lengths_A": [3.612, 3.612, 12.842], "face": "(0001)", "cells_in_the_ending": 1, "outer_planes_before_relaxing": "N, Zr at 0.4 Å, S at 2.3 Å", "on_the_relaxed_bare_face": "each element's outermost atom lies at a depth of 0.0 Å for N, 0.5 Å for Zr and 2.4 Å for S", "hse06_gap_eV": 1.43, "r2scan_rvv10_gap_without_spin_orbit_coupling_eV": 0.88, "spin_orbit_coupling_included": true, "bare_ionisation_energy_eV": 5.73, "bare_electron_affinity_eV": 4.3}, "film": {"formula": "Ta2N", "space_group": "P-31m", "lattice_lengths_A": [5.279, 5.279, 4.923], "face": "(0001)", "cells_in_the_ending": 1, "outer_planes_before_relaxing": "Ta₃, N at 1.2 Å, Ta₃ at 2.4 Å", "on_the_relaxed_bare_face": "each element's outermost atom lies at a depth of 0.0 Å for Ta and 1.1 Å for N", "note": "The lattice lengths are the unstrained crystal's, and the bare levels the strained film's.", "bare_work_function_eV": 4.86}, "fit": "3 cells of Ta₂N(0001) on 7 of Zr₂N₂S(0001), with [10-10] along [5-4-10], in 79.1 Å² and 221 atoms; the film is strained by +4.5% and +4.5% in the plane and −4.3% along its normal", "values": {"electron_barrier_eV": -0.19, "hole_barrier_eV": 1.62, "work_of_separation_J_per_m2": 3.76, "shortest_distance_across_A": 2.04, "interface_dipole_eV": 0.75}, "standard_errors": {"electron_barrier_eV": 0.2, "hole_barrier_eV": 0.2, "interface_dipole_eV": 0.2}, "definitions": {"electron_barrier_eV": "The substrate's conduction edge less the Fermi level.", "hole_barrier_eV": "The Fermi level less the substrate's valence edge.", "work_of_separation_J_per_m2": "The energy to part the interface into two relaxed slabs, with the film still strained.", "shortest_distance_across_A": "The shortest distance between an atom of the substrate and one of the film.", "interface_dipole_eV": "How far joining raises the film's levels against the substrate's, from where a common vacuum level puts them.", "standard_errors": "Rough allowances for tied endings, a field in a slab, charge in r²SCAN's bands or a semimetal's gap on the k-mesh. They aren't statistical, and leave out the method's own error."}, "search": ["the learned potential PET-MAD, with D3's dispersion, relaxed 64 placings of 3 pairs of endings, and has a work of separation of 4.30 J/m² for this one", "Zr₂N₂S ends, before relaxing and in one cell of its face, in N, Zr at 0.4 Å, S at 2.3 Å", "Ta₂N ends, before relaxing and in one cell of its face, in Ta₃, N at 1.2 Å, Ta₃ at 2.4 Å"], "other_endings": ["in the same DFT with Ta₂N ending in N, Ta₃ at 1.2 Å, N at 2.5 Å (the cut goes through a plane of N₂, and leaves it partly filled, with N), which ranks 1.13 J/m² behind: electron barrier −0.17 eV, hole barrier 1.60 eV, dipole +0.66 eV and work of separation 2.45 J/m², with a bare work function of 4.79 eV for Ta₂N and Ta–N nearest across (its joined cell's furthest atom, of N, moved 1.61 Å; less sure, for charge in r²SCAN's own bands, a negative barrier, a rearranged joined cell and the start of a reaction or of mixing)"], "bonding": "shortest distance across 2.04 Å (Ta–N, the film's atom first); contacts within 1.17 times their covalent radii and 0.7 Å of both atoms' shortest: Ta–N 19.0 per nm² at 2.04–2.66 Å, Ta–Zr 3.8 per nm² at 2.74–2.75 Å", "structure": {"cell_A": [[-1.806, 9.384, 0.0], [-7.223, -6.256, 0.0], [0.0, 0.0, 51.84]], "symbols": "N Zr S Zr N N Zr S Zr N N Zr S Zr N N Zr S Zr N N Zr S Zr N N Zr S Zr N N Zr S Zr N N Zr S Zr N N Zr S Zr N N Zr S Zr N N Zr S Zr N N Zr S Zr N N Zr S Zr N N Zr S Zr N N Zr S Zr N N Zr S Zr N N Zr S Zr N N Zr S Zr N N Zr S Zr N N Zr S Zr N N Zr S Zr N N Zr S Zr N N Zr S Zr N N Zr S Zr N N Zr S Zr N N Zr S Zr N N Zr S Zr N N Zr S Zr N N N Ta Ta Ta N Ta Ta Ta N N Ta Ta Ta N Ta Ta Ta N N Ta Ta Ta N Ta Ta Ta N N Ta Ta Ta N Ta Ta Ta N N Ta Ta Ta N Ta Ta Ta N N Ta Ta Ta N Ta Ta Ta N N Ta Ta Ta N Ta Ta Ta N N Ta Ta Ta N Ta Ta Ta N N Ta Ta Ta N Ta Ta Ta", "substrate_atoms": 140, "positions_from_the_learned_potential_A": [[-3.61, -2.08, 6.65], [-5.42, -1.04, 7.19], [-5.42, -3.13, 9.07], [-5.42, -1.04, 10.96], [-3.61, -2.09, 11.4], [-5.42, -1.04, 13.14], [-3.61, -2.09, 13.58], [-5.42, -3.13, 15.48], [-3.61, -2.09, 17.37], [-5.42, -1.04, 17.82], [-3.61, -2.09, 19.56], [-5.42, -1.04, 20.01], [-5.42, -3.13, 21.9], [-5.42, -1.04, 23.79], [-3.61, -2.09, 24.24], [-5.42, -1.05, 25.99], [-3.61, -2.08, 26.38], [-5.38, -3.12, 28.35], [-3.6, -2.1, 30.13], [-5.1, -0.82, 31.13], [-5.42, 1.05, 6.65], [-7.22, 2.09, 7.19], [-7.22, 0.0, 9.07], [-7.23, 2.09, 10.96], [-5.42, 1.04, 11.4], [-7.22, 2.09, 13.14], [-5.42, 1.04, 13.58], [-7.22, -0.0, 15.48], [-5.42, 1.04, 17.37], [-7.22, 2.09, 17.82], [-5.42, 1.04, 19.56], [-7.22, 2.09, 20.01], [-7.22, -0.0, 21.9], [-7.22, 2.09, 23.79], [-5.42, 1.04, 24.24], [-7.22, 2.09, 26.0], [-5.42, 1.04, 26.38], [-7.09, 0.03, 28.37], [-5.3, 1.24, 30.12], [-7.26, 2.1, 31.23], [-1.8, 1.05, 6.65], [-3.61, 2.09, 7.19], [-3.61, 0.0, 9.07], [-3.61, 2.09, 10.96], [-1.81, 1.04, 11.4], [-3.61, 2.09, 13.14], [-1.81, 1.04, 13.58], [-3.61, -0.0, 15.48], [-1.81, 1.04, 17.37], [-3.61, 2.09, 17.82], [-1.81, 1.04, 19.56], [-3.61, 2.09, 20.01], [-3.61, -0.0, 21.9], [-3.61, 2.09, 23.79], [-1.81, 1.04, 24.24], [-3.64, 2.08, 25.99], [-1.81, 1.06, 26.4], [-3.61, -0.03, 28.36], [-1.9, 0.96, 30.14], [-3.5, 2.25, 30.6], [-3.61, 4.18, 6.65], [-5.42, 5.22, 7.19], [-5.42, 3.13, 9.07], [-5.42, 5.21, 10.96], [-3.61, 4.17, 11.4], [-5.42, 5.21, 13.14], [-3.61, 4.17, 13.58], [-5.42, 3.13, 15.48], [-3.61, 4.17, 17.37], [-5.42, 5.21, 17.82], [-3.61, 4.17, 19.56], [-5.42, 5.21, 20.01], [-5.42, 3.13, 21.9], [-5.42, 5.21, 23.79], [-3.61, 4.17, 24.24], [-5.41, 5.21, 25.99], [-3.59, 4.17, 26.4], [-5.51, 3.23, 28.39], [-3.63, 4.26, 30.09], [-5.88, 5.43, 31.3], [-7.22, 4.18, 6.65], [-7.22, -4.16, 7.19], [-7.22, -6.25, 9.07], [-7.23, -4.17, 10.96], [-7.22, 4.17, 11.4], [-7.22, -4.17, 13.14], [-7.22, 4.17, 13.58], [0.0, 0.0, 15.48], [-7.22, 4.17, 17.37], [-7.22, -4.17, 17.82], [-7.22, 4.17, 19.56], [-7.22, -4.17, 20.01], [0.0, 0.0, 21.9], [-7.22, -4.17, 23.79], [-7.22, 4.17, 24.24], [-7.2, -4.19, 25.99], [-7.21, 4.17, 26.38], [-1.87, 9.25, 28.4], [-7.49, 4.23, 30.09], [-7.46, -4.12, 30.54], [-7.22, -2.08, 6.65], [-1.8, 5.22, 7.19], [-1.81, 3.13, 9.07], [-1.81, 5.21, 10.96], [-7.22, -2.09, 11.4], [-1.81, 5.21, 13.14], [-7.22, -2.09, 13.58], [-1.81, 3.13, 15.48], [-7.22, -2.09, 17.37], [-1.81, 5.21, 17.82], [-7.22, -2.09, 19.56], [-1.81, 5.21, 20.01], [-1.81, 3.13, 21.9], [-1.81, 5.21, 23.79], [-7.22, -2.09, 24.24], [-1.8, 5.24, 25.99], [-7.24, -2.1, 26.4], [-1.82, 3.12, 28.2], [-7.06, -2.08, 30.11], [-1.71, 4.99, 30.53], [-1.8, 7.31, 6.65], [-1.8, -1.04, 7.19], [-3.61, 6.26, 9.07], [-1.81, -1.04, 10.96], [-1.81, 7.3, 11.4], [-1.81, -1.04, 13.14], [-1.81, 7.3, 13.58], [-3.61, 6.26, 15.48], [-1.81, 7.3, 17.37], [-1.81, -1.04, 17.82], [-1.81, 7.3, 19.56], [-1.81, -1.04, 20.01], [-3.61, 6.26, 21.9], [-1.81, -1.04, 23.79], [-1.81, 7.3, 24.24], [-1.81, -1.04, 25.99], [-1.81, 7.31, 26.39], [-3.63, 6.28, 28.36], [-1.67, 7.05, 30.1], [-1.79, -1.55, 31.3], [-5.44, 2.45, 45.18], [-6.04, 5.58, 45.19], [-3.58, -2.13, 44.33], [-6.02, -4.08, 44.33], [-4.92, 4.17, 44.33], [-8.45, 3.49, 43.2], [-4.24, 5.93, 42.02], [-5.44, -2.42, 42.02], [-6.64, 3.84, 42.01], [-5.44, 2.45, 40.83], [-6.05, 5.58, 40.83], [-3.63, -2.08, 39.65], [-6.04, -4.15, 39.65], [-4.85, 4.19, 39.64], [-8.45, 3.49, 38.48], [-4.24, 5.93, 37.31], [-5.44, -2.42, 37.31], [-6.65, 3.84, 37.31], [-5.44, 2.44, 36.13], [-6.03, 5.58, 36.13], [-3.64, -2.09, 34.91], [-6.04, -4.16, 34.97], [-4.83, 4.17, 34.94], [-8.39, 3.54, 33.82], [-4.23, 5.86, 32.58], [-5.32, -2.47, 32.56], [-6.5, 3.74, 32.58], [-3.63, 7.66, 45.18], [-2.43, 1.41, 45.19], [-1.78, 3.08, 44.33], [-4.21, 1.13, 44.33], [-1.31, -0.0, 44.33], [-4.84, -0.68, 43.2], [-0.63, 1.76, 42.02], [-3.63, 2.8, 42.02], [-3.03, -0.33, 42.01], [-3.63, 7.66, 40.83], [-2.43, 1.4, 40.83], [-1.83, 3.14, 39.65], [-4.24, 1.06, 39.65], [-1.24, 0.02, 39.64], [-4.84, -0.68, 38.48], [-0.63, 1.75, 37.32], [-3.64, 2.78, 37.31], [-3.03, -0.33, 37.3], [-3.65, 7.67, 36.11], [-2.45, 1.4, 36.12], [-1.83, 3.15, 34.97], [-4.26, 1.07, 34.89], [-1.25, 0.03, 34.91], [-4.87, -0.7, 33.82], [-0.4, 1.92, 32.57], [-3.54, 2.68, 32.61], [-3.11, -0.43, 32.57], [-7.24, -2.77, 45.18], [-7.84, 0.36, 45.19], [-7.19, 2.04, 44.33], [-2.4, 6.35, 44.33], [-6.73, -1.04, 44.33], [-3.03, 4.54, 43.2], [-6.05, 0.71, 42.02], [-1.83, 8.01, 42.02], [-1.22, 4.88, 42.01], [-7.25, -2.77, 40.83], [-7.85, 0.36, 40.83], [-7.24, 2.09, 39.65], [-2.43, 6.28, 39.65], [-6.66, -1.03, 39.64], [-3.03, 4.53, 38.48], [-6.05, 0.71, 37.31], [-1.84, 8.01, 37.31], [-1.22, 4.88, 37.32], [-7.25, -2.76, 36.15], [-7.86, 0.36, 36.14], [-7.27, 2.13, 35.0], [-2.42, 6.29, 34.96], [-6.66, -1.02, 34.95], [-3.05, 4.51, 33.83], [-6.29, 0.44, 32.55], [-1.93, 8.2, 32.58], [-1.39, 4.91, 32.54]], "relaxed_positions_A": [[-3.61, -2.08, 6.65], [-5.42, -1.04, 7.19], [-5.42, -3.13, 9.07], [-5.42, -1.04, 10.96], [-3.61, -2.09, 11.4], [-5.42, -1.04, 13.14], [-3.61, -2.09, 13.58], [-5.42, -3.13, 15.48], [-3.61, -2.09, 17.37], [-5.42, -1.04, 17.82], [-3.61, -2.09, 19.56], [-5.42, -1.04, 20.01], [-5.42, -3.13, 21.9], [-5.42, -1.04, 23.79], [-3.61, -2.09, 24.24], [-5.42, -1.05, 26.0], [-3.61, -2.08, 26.39], [-5.37, -3.13, 28.36], [-3.6, -2.1, 30.16], [-5.21, -0.78, 31.17], [-5.42, 1.05, 6.65], [-7.22, 2.09, 7.19], [-7.22, 0.0, 9.07], [-7.23, 2.09, 10.96], [-5.42, 1.04, 11.4], [-7.22, 2.09, 13.14], [-5.42, 1.04, 13.58], [-7.22, 0.0, 15.48], [-5.42, 1.04, 17.37], [-7.22, 2.09, 17.82], [-5.42, 1.04, 19.56], [-7.22, 2.09, 20.01], [-7.22, 0.0, 21.9], [-7.22, 2.09, 23.79], [-5.42, 1.04, 24.24], [-7.22, 2.09, 26.0], [-5.42, 1.04, 26.4], [-7.1, 0.05, 28.38], [-5.3, 1.2, 30.17], [-7.21, 2.15, 31.33], [-1.8, 1.05, 6.65], [-3.61, 2.09, 7.19], [-3.61, 0.0, 9.07], [-3.61, 2.09, 10.96], [-1.81, 1.04, 11.4], [-3.61, 2.09, 13.14], [-1.81, 1.04, 13.58], [-3.61, 0.0, 15.48], [-1.81, 1.04, 17.37], [-3.61, 2.09, 17.82], [-1.81, 1.04, 19.56], [-3.61, 2.09, 20.01], [-3.61, 0.0, 21.9], [-3.61, 2.09, 23.79], [-1.81, 1.04, 24.24], [-3.64, 2.07, 25.99], [-1.81, 1.06, 26.41], [-3.61, -0.03, 28.38], [-1.88, 0.9, 30.16], [-3.49, 2.21, 30.63], [-3.61, 4.18, 6.65], [-5.42, 5.22, 7.19], [-5.42, 3.13, 9.07], [-5.42, 5.21, 10.96], [-3.61, 4.17, 11.4], [-5.42, 5.21, 13.14], [-3.61, 4.17, 13.58], [-5.42, 3.13, 15.48], [-3.61, 4.17, 17.37], [-5.42, 5.21, 17.82], [-3.61, 4.17, 19.56], [-5.42, 5.21, 20.01], [-5.42, 3.13, 21.9], [-5.42, 5.21, 23.79], [-3.61, 4.17, 24.24], [-5.41, 5.21, 26.0], [-3.59, 4.16, 26.41], [-5.5, 3.23, 28.43], [-3.59, 4.24, 30.12], [-5.83, 5.43, 31.34], [-7.22, 4.18, 6.65], [-7.22, -4.16, 7.19], [-7.22, -6.25, 9.07], [-7.23, -4.17, 10.96], [-7.22, 4.17, 11.4], [-7.22, -4.17, 13.14], [-7.22, 4.17, 13.58], [0.0, 0.0, 15.48], [-7.22, 4.17, 17.37], [-7.22, -4.17, 17.82], [-7.22, 4.17, 19.56], [-7.22, -4.17, 20.01], [0.0, 0.0, 21.9], [-7.22, -4.17, 23.79], [-7.22, 4.17, 24.24], [-7.21, -4.19, 26.0], [-7.21, 4.17, 26.39], [-1.85, 9.25, 28.43], [-7.48, 4.23, 30.14], [-7.5, -4.1, 30.56], [-7.22, -2.08, 6.65], [-1.8, 5.22, 7.19], [-1.81, 3.13, 9.07], [-1.81, 5.21, 10.96], [-7.22, -2.09, 11.4], [-1.81, 5.21, 13.14], [-7.22, -2.09, 13.58], [-1.81, 3.13, 15.48], [-7.22, -2.09, 17.37], [-1.81, 5.21, 17.82], [-7.22, -2.09, 19.56], [-1.81, 5.21, 20.01], [-1.81, 3.13, 21.9], [-1.81, 5.21, 23.79], [-7.22, -2.09, 24.24], [-1.81, 5.23, 25.99], [-7.24, -2.09, 26.4], [-1.81, 3.12, 28.2], [-7.04, -2.07, 30.09], [-1.66, 4.97, 30.52], [-1.8, 7.31, 6.65], [-1.8, -1.04, 7.19], [-3.61, 6.26, 9.07], [-1.81, -1.04, 10.96], [-1.81, 7.3, 11.4], [-1.81, -1.04, 13.14], [-1.81, 7.3, 13.58], [-3.61, 6.26, 15.48], [-1.81, 7.3, 17.37], [-1.81, -1.04, 17.82], [-1.81, 7.3, 19.56], [-1.81, -1.04, 20.01], [-3.61, 6.26, 21.9], [-1.81, -1.04, 23.79], [-1.81, 7.3, 24.24], [-1.81, -1.05, 26.0], [-1.8, 7.31, 26.4], [-3.65, 6.27, 28.4], [-1.73, 7.11, 30.14], [-1.8, -1.48, 31.32], [-5.4, 2.48, 45.28], [-5.99, 5.61, 45.28], [-3.54, -2.09, 44.43], [-5.97, -4.05, 44.43], [-4.88, 4.2, 44.43], [-8.41, 3.53, 43.29], [-4.2, 5.96, 42.11], [-5.4, -2.38, 42.11], [-6.6, 3.87, 42.11], [-5.4, 2.48, 40.92], [-6.0, 5.61, 40.92], [-3.59, -2.04, 39.74], [-6.0, -4.12, 39.74], [-4.81, 4.22, 39.74], [-8.41, 3.52, 38.57], [-4.18, 5.95, 37.39], [-5.39, -2.38, 37.4], [-6.62, 3.87, 37.39], [-5.39, 2.48, 36.18], [-5.98, 5.61, 36.19], [-3.58, -2.04, 34.95], [-5.97, -4.12, 35.0], [-4.77, 4.22, 35.0], [-8.35, 3.58, 33.85], [-4.21, 5.96, 32.64], [-5.34, -2.42, 32.6], [-6.4, 3.79, 32.62], [-3.59, 7.69, 45.28], [-2.38, 1.44, 45.28], [-1.73, 3.12, 44.43], [-4.17, 1.17, 44.43], [-1.27, 0.03, 44.43], [-4.8, -0.64, 43.29], [-0.58, 1.79, 42.11], [-3.59, 2.83, 42.11], [-2.99, -0.3, 42.11], [-3.59, 7.7, 40.92], [-2.39, 1.44, 40.92], [-1.78, 3.17, 39.74], [-4.19, 1.1, 39.74], [-1.2, 0.05, 39.74], [-4.8, -0.65, 38.57], [-0.59, 1.78, 37.4], [-3.6, 2.84, 37.39], [-3.01, -0.29, 37.38], [-3.59, 7.71, 36.17], [-2.42, 1.43, 36.18], [-1.79, 3.18, 35.01], [-4.22, 1.11, 34.94], [-1.2, 0.08, 34.96], [-4.85, -0.67, 33.87], [-0.37, 1.94, 32.6], [-3.48, 2.67, 32.65], [-3.05, -0.4, 32.68], [-7.2, -2.73, 45.28], [-7.8, 0.4, 45.28], [-7.15, 2.08, 44.43], [-2.36, 6.38, 44.43], [-6.68, -1.01, 44.43], [-2.99, 4.57, 43.29], [-6.0, 0.75, 42.11], [-1.78, 8.04, 42.11], [-1.18, 4.91, 42.11], [-7.2, -2.73, 40.92], [-7.81, 0.4, 40.92], [-7.2, 2.13, 39.74], [-2.39, 6.31, 39.74], [-6.61, -0.99, 39.74], [-2.99, 4.57, 38.57], [-5.99, 0.74, 37.39], [-1.79, 8.04, 37.39], [-1.2, 4.92, 37.39], [-7.21, -2.74, 36.2], [-7.81, 0.4, 36.19], [-7.24, 2.2, 35.04], [-2.37, 6.35, 34.97], [-6.63, -1.02, 34.99], [-3.01, 4.55, 33.89], [-6.33, 0.47, 32.62], [-1.94, 8.23, 32.63], [-1.43, 4.93, 32.55]], "largest_force_eV_per_A": 0.047}, "notes_on_the_results": {"warnings": ["The Fermi level has reached r²SCAN's own conduction band, whose carriers hold it back, so the barriers are less sure. The edges are read just behind the relaxed atoms.", "A negative barrier's size isn't reliable, since the edges were corrected after the charge had settled, and the k-mesh misses the band's extremum. It means that there is little or no barrier, and that the other is about the gap."]}, "run_times": ["structure search with the learned potential PET-MAD and D3 (221 atoms): 819 s on 16 vCPUs (AMD EPYC).", "r²SCAN+rVV10 potentials and edges of a bulk crystal in our DFT code (10 atoms): 8 s on 16 vCPUs (AMD EPYC).", "HSE06 band edges of a bulk crystal in our DFT code (10 atoms): 9 s on 16 vCPUs (AMD EPYC).", "r²SCAN+rVV10 relaxation of a slab in our DFT code, 5 runs (81 to 221 atoms): 103 to 846 s each on 16 vCPUs (AMD EPYC, Intel Xeon).", "r²SCAN+rVV10 single point of a slab in our DFT code, 2 runs (221 atoms): 243 to 385 s each on 60 vCPUs (AMD EPYC, Intel Xeon).", "r²SCAN+rVV10 single point of a slab in our DFT code, 3 runs (81 to 140 atoms): 76 to 229 s each on 16 vCPUs (AMD EPYC)."]}